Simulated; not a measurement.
{"material": "amorphous Si₄₅Ta₃₈Al₁₇ oxynitride with 38% N", "family": "silicate, aluminate and oxynitride glasses", "design": {"Al": 17, "Mg": 0, "Sr": 0, "La": 0, "Y": 0, "Sc": 0, "Ta": 38, "Ti": 0, "nitrogen": 38}, "nominal_atomic_percent": {"Si": 16.25, "Ta": 13.72, "Al": 6.14, "O": 39.61, "N": 24.28}, "method": "One small cell of this glass, which a learned potential quenched from the melt. r²SCAN in the DFT code relaxed the atoms without spin, in a cell whose volume the potential had set, and HSE06 was run on the result. A gap lies between a cell's highest filled and lowest empty levels at Γ, so tail and defect states count. The formation energy is from the elements' crystals and O₂ and N₂ molecules, with no correction. The quench is many orders of magnitude faster than any real melt's, and the glass has no hydrogen or pores, so a deposited film may be denser or lighter. This composition may crystallise, unmix or lose nitrogen when it is really melted.", "check_against_measurements": "None of these values has been checked against measurements.", "atoms_in_the_cell": {"Al": 5, "N": 20, "O": 31, "Si": 13, "Ta": 11}, "shows_crystalline_order": false, "formation_energy_ev_per_atom": -2.14, "r2scan_gap_ev": 2.725, "hse06_gap_ev": 3.527, "relaxation": {"converged": true, "steps": 9, "energy_change_ev": -0.309, "largest_force_left_ev_per_angstrom": 0.059}, "structure_from_the_learned_potential": {"cubic_cell_side_angstrom": 10.294, "positions_angstrom": {"Al": [[1.065, 7.649, 9.885], [1.281, 4.054, 0.223], [4.434, 1.88, 3.089], [4.509, 4.011, 0.34], [3.432, 6.319, 9.997]], "N": [[2.901, 2.079, 7.372], [2.812, 9.357, 7.233], [3.713, 6.662, 5.751], [0.316, 1.067, 8.167], [0.713, 4.053, 8.74], [2.319, 7.259, 0.89], [3.418, 0.478, 2.372], [2.047, 8.54, 3.571], [4.124, 9.524, 4.754], [1.629, 2.436, 1.125], [7.286, 7.548, 1.11], [5.971, 8.173, 6.44], [8.618, 10.166, 9.87], [0.961, 7.314, 6.254], [8.626, 7.266, 5.536], [3.747, 2.82, 4.503], [0.162, 5.301, 1.291], [7.058, 9.717, 4.86], [4.726, 4.386, 6.422], [8.209, 2.444, 8.67]], "O": [[0.917, 9.312, 9.41], [2.189, 5.518, 3.45], [0.458, 0.469, 2.694], [6.021, 1.388, 3.338], [4.553, 6.639, 8.669], [7.399, 5.244, 2.151], [5.484, 0.873, 6.527], [9.539, 5.176, 7.008], [4.841, 5.294, 3.411], [4.242, 2.644, 1.414], [1.972, 4.611, 5.999], [9.39, 9.001, 7.459], [10.183, 9.433, 4.943], [6.943, 2.25, 0.409], [5.458, 3.676, 9.19], [3.258, 0.731, 9.939], [8.016, 10.17, 2.399], [10.054, 8.234, 2.481], [2.924, 4.603, 10.21], [7.797, 4.801, 9.77], [8.316, 1.788, 4.275], [4.598, 8.143, 2.389], [10.045, 2.732, 5.904], [8.538, 4.492, 4.741], [6.65, 7.115, 3.949], [7.01, 5.571, 6.755], [1.906, 6.589, 8.755], [9.39, 2.054, 1.004], [0.022, 3.015, 3.283], [4.89, 5.712, 0.805], [9.622, 7.469, 10.288]], "Si": [[3.027, 1.466, 1.063], [0.551, 9.359, 3.459], [7.002, 3.389, 9.465], [0.321, 1.98, 2.067], [8.384, 5.61, 5.933], [7.354, 0.629, 3.716], [5.526, 9.729, 5.721], [8.328, 1.53, 10.199], [3.637, 9.277, 3.125], [9.876, 8.263, 6.084], [7.151, 8.042, 5.162], [9.862, 9.939, 8.688], [9.273, 3.041, 4.512]], "Ta": [[9.928, 2.823, 7.775], [5.231, 6.342, 6.993], [8.553, 5.819, 0.843], [4.382, 2.491, 6.323], [5.797, 6.59, 2.322], [2.31, 0.539, 8.277], [3.567, 4.822, 4.742], [1.277, 6.658, 2.313], [2.693, 8.258, 5.679], [1.122, 5.556, 7.302], [8.576, 8.875, 1.137]]}}, "structure_relaxed_by_dft": {"cubic_cell_side_angstrom": 10.294, "positions_angstrom": {"Al": [[1.065, 7.638, 9.86], [1.262, 4.042, 0.19], [4.406, 1.865, 3.108], [4.511, 4.005, 0.352], [3.427, 6.284, 9.993]], "N": [[2.84, 2.105, 7.353], [2.864, 9.369, 7.252], [3.686, 6.657, 5.841], [0.346, 1.052, 8.217], [0.69, 4.078, 8.712], [2.302, 7.237, 0.889], [3.4, 0.472, 2.379], [2.044, 8.522, 3.578], [4.132, 9.487, 4.748], [1.606, 2.398, 1.081], [7.29, 7.526, 1.129], [5.954, 8.16, 6.441], [8.642, 10.152, 9.895], [0.937, 7.337, 6.236], [8.622, 7.301, 5.484], [3.713, 2.809, 4.53], [0.143, 5.299, 1.299], [7.036, 9.748, 4.866], [4.692, 4.378, 6.429], [8.27, 2.459, 8.711]], "O": [[0.943, 9.288, 9.374], [2.26, 5.555, 3.393], [0.444, 0.436, 2.656], [5.998, 1.394, 3.34], [4.595, 6.61, 8.702], [7.414, 5.258, 2.157], [5.443, 0.872, 6.525], [9.54, 5.24, 6.985], [4.907, 5.286, 3.478], [4.228, 2.645, 1.439], [1.902, 4.61, 5.931], [9.376, 9.026, 7.443], [10.174, 9.471, 4.934], [6.949, 2.218, 0.425], [5.497, 3.673, 9.223], [3.307, 0.764, 9.923], [7.956, 10.132, 2.391], [10.038, 8.214, 2.505], [2.924, 4.565, 10.182], [7.82, 4.797, 9.769], [8.319, 1.816, 4.198], [4.574, 8.121, 2.385], [9.995, 2.735, 5.901], [8.584, 4.526, 4.683], [6.606, 7.196, 3.935], [7.01, 5.568, 6.658], [1.915, 6.571, 8.758], [9.349, 2.052, 1.076], [0.091, 3.011, 3.299], [4.872, 5.692, 0.847], [9.626, 7.494, 0.009]], "Si": [[3.032, 1.46, 1.06], [0.56, 9.349, 3.465], [7.034, 3.365, 9.507], [0.328, 1.967, 2.075], [8.41, 5.636, 5.878], [7.332, 0.643, 3.706], [5.512, 9.732, 5.742], [8.346, 1.512, 10.229], [3.618, 9.265, 3.133], [9.866, 8.295, 6.065], [7.138, 8.078, 5.172], [9.867, 9.914, 8.7], [9.29, 3.057, 4.49]], "Ta": [[9.969, 2.79, 7.779], [5.238, 6.328, 7.014], [8.564, 5.816, 0.84], [4.346, 2.47, 6.328], [5.792, 6.613, 2.347], [2.334, 0.566, 8.281], [3.601, 4.807, 4.748], [1.286, 6.66, 2.322], [2.723, 8.289, 5.718], [1.131, 5.598, 7.234], [8.575, 8.851, 1.159]]}}, "run_times": ["a learned potential's quench at 7 K/ps in LAMMPS, 4 melts to a run, 4 runs (399 to 404 atoms): 5,320 to 5,414 s each on 4 vCPUs (AMD EPYC).", "a learned potential's quench of 6 small cells in LAMMPS (80 atoms): 289 s on 4 vCPUs (AMD EPYC).", "r²SCAN relaxation, 6 runs (78 to 83 atoms): 25 to 64 s each on 16 vCPUs (AMD EPYC, Intel Xeon).", "r²SCAN single point, 6 runs (78 to 83 atoms): 7 to 21 s each on 16 vCPUs (AMD EPYC, Intel Xeon).", "HSE06 single point, 6 runs (78 to 83 atoms): 14 to 37 s each on 16 vCPUs (AMD EPYC, Intel Xeon)."]}